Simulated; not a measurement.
{"formula": "PS2", "space_group": "P2_1", "property": "orbital make-up of the electronic states", "method": {"name": "r²SCAN+rVV10, with Löwdin's projections of the states", "program": "our DFT code", "known_error": "In our tests on 61 crystals, our DFT code and VASP agreed within 0.05 eV on a centre and 1 point on a share nine times in ten, but another choice of orbitals often changes a share by 10 to 60% of itself, and typically moves a centre by 0.1 eV, or by 0.3 for an early metal's d and 0.7 for a metal's p."}, "notes": ["Our DFT code projects the states on free atoms' orbitals, made orthogonal by Löwdin's method, and our own script averages over energy, so counts and shares are approximate.", "A shell's centre is the mean energy of the middle 80% of its filled states, over all its element's atoms, and its marks are the means around their 10% and 90% points. Its count includes its share of the bonds, so a formally empty shell has one too.", "Energies are from the valence-band top, and states are counted down to −17 eV. A shell may have gaps between its marks, so its centre is a mean and needn't be a level. Weight in a distant band can pull a mark far out, and the centre too.", "The shares of the highest filled and the lowest empty state are means over any states that are degenerate with them. Those within 0.3 eV can differ, since a flatter band nearby can outweigh that state.", "The rest of the states lies in shells that aren't named, such as most elements' outer s, or in no orbital, as between the atoms.", "The remaining notes are on the crystal's structure and ground state.", "The gap in r²SCAN+rVV10 is typically 20 to 30% too narrow, by our tests."], "caution": "The crystal's structure or ground state is in some doubt; see the notes after the results.", "structure": {"cell": {"a": 7.244, "b": 9.96, "c": 7.692, "beta": 105.82}, "sites": [["P", "2a", 0.0923, 0, 0.3913], ["P", "2a", 0.0988, 0.5075, 0.1472], ["P", "2a", 0.2035, 0.2933, 0.9139], ["P", "2a", 0.3877, 0.309, 0.4614], ["S", "2a", -0.0089, 0.7993, 0.352], ["S", "2a", 0.0223, 0.3011, 0.0986], ["S", "2a", 0.2625, 0.9768, 0.6641], ["S", "2a", 0.2815, 0.4998, 0.9665], ["S", "2a", 0.2848, 0.509, 0.4173], ["S", "2a", 0.2951, 0.0108, 0.2334], ["S", "2a", 0.4069, 0.7947, 0.6918], ["S", "2a", 0.4451, 0.831, 0.2643]], "relaxed_in": "r²SCAN+rVV10", "starting_structure": "a guess, made by putting other elements into another crystal's structure, and relaxing or resizing it with learned potentials"}, "values": {"filled_shells": {"P 3p": {"electrons_per_atom": 2.9, "centre_eV": null, "lower_mark_eV": null, "upper_mark_eV": -1.0}, "S 3p": {"electrons_per_atom": 4.3, "centre_eV": -3.37, "lower_mark_eV": -8.3, "upper_mark_eV": -0.8}}, "shares_within_0.3_eV_of_the_valence_band_top_percent": {"S 3p": 63, "P 3p": 23, "the rest": 14}, "shares_within_0.3_eV_of_the_conduction_band_bottom_percent": {"S 3p": 47, "P 3p": 27, "the rest": 26}, "shares_of_the_highest_filled_state_percent": {"S 3p": 66, "P 3p": 20, "the rest": 15}, "shares_of_the_lowest_empty_state_percent": {"S 3p": 51, "P 3p": 21, "the rest": 28}}, "ground_state": {"method": "r²SCAN+rVV10", "program": "our DFT code", "energy_above_hull_meV_per_atom": 98, "magnetic_order": "none"}, "notes_on_the_results": {"notes": ["Part of P 3p lies far down, among the s bands, which pull its lower mark down to −13.3 eV, and can pull its centre too, which comes out at −4.89 eV, so neither is given as a value.", "The remaining notes are on the crystal's structure and ground state.", "Learned potentials relaxed some other structures of this formula and put them higher, and DFT didn't calculate them, so one may still be lower."]}, "run_times": {"this_property": ["Our DFT code, r²SCAN+rVV10 single point with density of states (24 atoms, 48 k-points, 384-point k-mesh for the density of states): 82 s on 16 vCPUs (AMD EPYC)."]}}